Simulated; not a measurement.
{"formula": "SrBi2ZrO6", "space_group": "R3", "property": "effective masses", "method": {"name": "r²SCAN without spin–orbit coupling or phonons, as the bare bands' conductivity masses, averaged over each edge's carriers at 300 K", "program": "The DFT code and BoltzTraP2 26.3.1"}, "notes": ["A carrier's mass is the harmonic mean over directions.", "The distance to the next band is the least at one k-point, among the states within 0.1 eV of the edge.", "Spin–orbit coupling on its heavy atoms can change the masses markedly.", "Coordinates of k are in the reciprocal axes of the conventional cell.", "The remaining notes are on the crystal's structure and ground state.", "With spin–orbit coupling a gap in r²SCAN is usually too narrow, so it needn't be nearer the real one than the gap without."], "caution": "Some of these results are doubtful; see the notes after them.", "structure": {"cell": {"a": 6.033, "c": 15.103}, "sites": [["Bi", "3a", 0, 0, 0], ["Bi", "3a", 0, 0, 0.4985], ["Sr", "3a", 0, 0, 0.7202], ["Zr", "3a", 0, 0, 0.2084], ["O", "9b", 0.0729, 0.4113, 0.7704], ["O", "9b", 0.0745, 0.7333, 0.264]], "relaxed_in": "r²SCAN", "starting_structure": "a guess, made by putting other elements into a known structure and scaling its cell"}, "values": {"electron_mass_mₑ": 1.0, "electron_masses_by_direction_mₑ": {"in the ab plane": 1.2, "along c": 0.79}, "electron_density_of_states_mass_mₑ": 2.9, "effective_density_of_conduction_states_at_300_K_per_cm3": 1.2e+20, "conduction_bottom_at": "zone-boundary point k = (0, 0.5, 1)", "distance_to_the_next_conduction_band_eV": 0.4, "hole_mass_mₑ": 7.8, "hole_masses_by_direction_mₑ": {"in the ab plane": 6.1, "along c": 17}, "hole_density_of_states_mass_mₑ": 16, "effective_density_of_valence_states_at_300_K_per_cm3": 1.7e+21, "valence_top_at": "near k = (0.65, −0.41, 0.46)", "distance_to_the_next_valence_band_eV": 0.2}, "ground_state": {"method": "r²SCAN", "program": "dft", "energy_above_hull_meV_per_atom": 92, "magnetic_order": "none"}, "notes_on_the_results": {"notes": ["The remaining notes are on the crystal's structure and ground state.", "The crystal's relaxation moved far from the starting structure.", "Without spin–orbit coupling, a wide gap in r²SCAN of an oxide of Bi is typically within about 10% of the measured edge of absorption."], "on_the_method": {"known_error": "We have no test on bands as narrow as its holes', whose masses depend strongly on the functional, and whose real carriers often hop as small polarons."}}, "run_times": {"this_property": ["r²SCAN single point with band energies, 2 runs (10 atoms, 4×4×4 k-mesh): 8 s (bands at 1 k-point) and 12 s (bands at 60 k-points) on 4 vCPUs (AMD EPYC).", "r²SCAN single point with band energies, 4 runs (10 atoms, 4×4×4 k-mesh): from 10 s (bands at 277 k-points) to 19 s (bands at 320 k-points) on 16 vCPUs (AMD EPYC), summing to 52 s.", "BoltzTraP2, band interpolation and Boltzmann transport (10 atoms, 4 bands, 563 irreducible k-points): 8 s on 4 vCPUs (Intel Xeon).", "Together these used 16 vCPU-minutes."]}}